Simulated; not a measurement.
{"formula": "GdPd2Au3", "space_group": "Imm2", "property": "magnetic ground state among collinear orders", "method": {"name": "r²SCAN", "program": "dft", "known_error": "On compounds whose moments are Gd's in our tests, it told rightly whether a magnet has a net moment or is an antiferromagnet in 74 of 88, and gave a net moment to 14 of the 68 antiferromagnets. Its competing phases and elements may have used any of our builds. Put on one zero, their energies agreed within 0.13 meV per atom in nine of ten, but about one magnetic run in fifty ended in another state."}, "notes": ["The moments are spins alone, and a site's is that within a sphere whose radius is about 0.4 of its atom's shortest bond.", "The values with spin–orbit coupling rest on a further run, with no atom moved and the spins started along c. All the others leave it out.", "The polarisation is averaged over about 0.1 eV.", "r²SCAN can choose the wrong magnetic order in a metal."], "caution": "Some of these results are doubtful; see the notes after them.", "values": {"magnetic_order": "ferromagnetic", "kind_of_order_is_decided_in_this_method": false, "net_moment_μB_per_formula_unit": 7.05, "magnetisation_T": 0.74, "site_moments_μB": {"Gd": 7.05, "Pd": -0.03}, "spin_polarisation_at_fermi_level_percent": 17, "with_spin_orbit": {"sizes_of_spin_moments_μB": {"Gd": 7.02}, "net_spin_moment_μB_per_formula_unit": 7.03}, "without_it_on_the_same_k_points": {"sizes_of_spin_moments_μB": {"Gd": 7.05}, "net_spin_moment_μB_per_formula_unit": 7.05}, "list_of_orders": [{"order": "parallel spins", "energy_meV_per_magnetic_atom": 0}, {"order": "spins opposed in 3/5 of the Gd–Gd pairs at 5.39 Å and all at 5.44 Å", "energy_meV_per_magnetic_atom": 0.0}, {"order": "spins opposed in 4/5 of the Gd–Gd pairs at 5.39 Å and none at 5.44 Å", "energy_meV_per_magnetic_atom": 1.0}, {"order": "spins opposed in 3/5 of the Gd–Gd pairs at 5.39 Å and none at 5.44 Å", "energy_meV_per_magnetic_atom": 1.0}]}, "structure": {"cell": {"a": 5.392, "b": 5.444, "c": 7.589}, "sites": [["Gd", "2a", 0, 0, 0], ["Pd", "4d", 0, 0.2493, 0.3714], ["Au", "2b", 0, 0.5, 0.7425], ["Au", "4c", 0.2495, 0, 0.6204]], "relaxed_in": "r²SCAN", "starting_structure": "a guess, made by putting other elements into another crystal's structure, and relaxing or resizing it with learned potentials"}, "ground_state": {"method": "r²SCAN", "program": "dft", "energy_above_hull_meV_per_atom": 0}, "notes_on_the_results": {"notes": ["By their coarse meshes of k-points, the list's energies can be several meV off.", "The magnetic order is undecided, since the lowest states are too close to rank with confidence. One of them has opposed spins and no net moment, and the values are for another.", "This is the lowest state found from five collinear starts. The list's distances and energies, per Gd, are from rougher runs with fewer k-points, on the structure relaxed from parallel spins. With the full k-points, and relaxed only where that promised a gain, the best other state lies 1.1 meV per Gd higher. The list leaves out further states, from +1.3 up."]}}